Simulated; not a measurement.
{"material": "Cm B₄C(010) on I-42d SiO₂(110)", "family": "junctions of semiconductors and insulators", "design": {"substrate": "SiO2 I-42d", "film": "B4C", "fit": 1}, "method": "One abrupt interface between two stoichiometric slabs in vacuum, at 0 K, with the film strained to the substrate. Indices are on the axes of each space group's standard setting. Each crystal was relaxed beforehand in r²SCAN+rVV10 in VASP. The learned potential PET-MAD ranked its faces and endings, and with D3 chose the arrangement, and but for magnetic metals and some other magnets set the film's thinning and inner displacements and each slab's far face, which DFT holds as they are. r²SCAN+rVV10 in our DFT code (PAW, 480 eV, dipole correction) relaxed up to 6 Å on each side of the interface, and the same atoms of each slab alone, for up to three pairs of endings. The values are those of the pair with the highest work of separation less the cost of its two cuts, which is the potential's less what the bare slabs gain in DFT. Band edges are those of the unstrained bulk crystals in HSE06, plus any spin–orbit shift from r²SCAN in VASP, lined up by the atoms' potentials in each slab's middle, and followed to the interface along any field there.", "check_against_measurements": {"summary": "The valence offsets were compared with published measurements on 103 pairs, whatever face was measured, and the conduction offsets on 40, many of them derived from measured gaps. They were 0.91 and 0.93 eV off (root mean square). Half of the valence offsets were within 0.38 eV, but 19 missed by over 1 eV, and the worst by 3.9 eV. Sorted afterwards, those with a face that is said to be made neutral by a partly filled plane, or with a warning of a field, did no better than predicting no change, and those with a gap of over 6 eV were about 1.2 eV off. The work and the dipole are unchecked. About a fifth of the library was added after this comparison: most of its magnets, ordered alloys and semimetals, every crystal of over 24 atoms, and those with Pr, Nd or a noble gas.", "properties": {"valence offset": {"bar": "missed, with a mean error in a change of 0.92 eV, against a bar of 0.35 and 1.76 for predicting no change", "least_change_taken_as_resolved": "0.95 eV"}, "conduction offset": {"bar": "missed, with a mean error in a change of 0.70 eV, against a bar of 0.35 and 1.42 for predicting no change", "least_change_taken_as_resolved": "0.95 eV"}}}, "known_limit": "Our DFT code often warns that a k-mesh, which is shifted off Γ, lacks the crystal's symmetry. For 107 bulk crystals with that warning, the HSE06 gaps were within 0.1 eV of VASP's. Its effect on the slabs is untested.", "warnings": ["B₄C is a small ordered cell, which stands for a crystal whose mixed atoms are usually disordered. Its gap and band edges may differ from a random one's by a few tenths of an eV.", "Real boron carbide's gap is much narrower than any ordered cell's.", "Nothing tests how far the two crystals would react in time, or whether this interface could be grown. Other faces, endings or oxygen contents can give very different values."], "caution": "Some of these results are doubtful; see the notes after them.", "substrate": {"formula": "SiO2", "space_group": "I-42d", "lattice_lengths_A": [4.886, 4.886, 7.298], "face": "(110)", "cells_in_the_ending": 1, "outer_planes_before_relaxing": "O, Si at 0.5 Å, O at 1.0 Å, O at 1.7 Å", "on_the_relaxed_bare_face": "each element's outermost atom lies at a depth of 0.0 Å for O and 1.4 Å for Si", "hse06_gap_eV": 7.83, "r2scan_rvv10_gap_without_spin_orbit_coupling_eV": 6.53, "spin_orbit_coupling_included": false, "bare_ionisation_energy_eV": 11.99, "bare_electron_affinity_eV": 4.16}, "film": {"formula": "B4C", "space_group": "Cm", "lattice_lengths_A": [8.747, 5.592, 5.041], "face": "(010)", "cells_in_the_ending": 1, "outer_planes_before_relaxing": "B₂, B₂ at 0.5 Å, B₄C₃ at 1.4 Å, B₂ at 2.3 Å", "on_the_relaxed_bare_face": "each element's outermost atom lies at a depth of 0.0 Å for B and 1.3 Å for C", "note": "The lattice lengths are the unstrained crystal's, and the bare levels the strained film's.", "hse06_gap_eV": 3.78, "r2scan_rvv10_gap_without_spin_orbit_coupling_eV": 3.19, "spin_orbit_coupling_included": false, "bare_ionisation_energy_eV": 6.18, "bare_electron_affinity_eV": 2.39}, "fit": "2 cells of B₄C(010) on 3 of SiO₂(110), with [001] along [1-11], in 75.6 Å² and 279 atoms; the film is strained by +1.8% and −3.9% in the plane and +0.8% along its normal", "values": {"valence_offset_eV": 3.37, "conduction_offset_eV": -0.68, "work_of_separation_J_per_m2": 2.93, "shortest_distance_across_A": 1.37, "interface_dipole_eV": -2.45, "alignment": "straddling (type I), with the lower conduction edge in B₄C and the higher valence edge in B₄C"}, "standard_errors": {}, "definitions": {"valence_offset_eV": "The film's valence edge less the substrate's.", "conduction_offset_eV": "The film's conduction edge less the substrate's.", "work_of_separation_J_per_m2": "The energy to part the interface into two relaxed slabs, with the film still strained.", "shortest_distance_across_A": "The shortest distance between an atom of the substrate and one of the film.", "interface_dipole_eV": "How far joining raises the film's levels against the substrate's, from where a common vacuum level puts them."}, "search": ["the learned potential PET-MAD, with D3's dispersion, relaxed 32 placings of 2 pairs of endings, and has a work of separation of 3.04 J/m² for this one", "SiO₂ ends, before relaxing and in one cell of its face, in O, Si at 0.5 Å, O at 1.0 Å, O at 1.7 Å", "B₄C ends, before relaxing and in one cell of its face, in B₂, B₂ at 0.5 Å, B₄C₃ at 1.4 Å, B₂ at 2.3 Å"], "other_endings": ["in the same DFT with B₄C ending in B, B₂ at 0.5 Å, B at 1.0 Å, B₄C₃ at 1.9 Å (the cut goes through a plane of B₂, and leaves it partly filled, with B), which ranks 0.72 J/m² behind: valence offset +3.60 eV, conduction offset −0.44 eV, dipole −2.35 eV and work of separation 1.72 J/m², with a bare ionisation energy of 6.04 eV for B₄C and B–O nearest across (its joined cell's furthest atom, of O, moved 1.09 Å; less sure, for states deep in a bare slab's gap and a rearranged bare slab)"], "bonding": "shortest distance across 1.37 Å (B–O, the film's atom first); contacts within 1.17 times their covalent radii and 0.7 Å of both atoms' shortest: B–O 5.3 per nm² at 1.37–1.58 Å, C–Si 1.3 per nm² at 1.94 Å, B–Si 2.6 per nm² at 1.97–1.98 Å", "structure": {"cell_A": [[5.025, 0.0, 0.0], [-0.824, 15.052, 0.0], [0.0, 0.0, 50.4]], "symbols": "O Si O O Si O O Si O O Si O O Si O O Si O O Si O O Si O O Si O O Si O O Si O O Si O O Si O O Si O O Si O O Si O O Si O O Si O O Si O O Si O O Si O O Si O O Si O O Si O O Si O O Si O O Si O O Si O O Si O O Si O O Si O O Si O O Si O B B B B B B B B C C C B B B B B B B B B B B B C C C B B B B B B B B B B B B C C C B B B B B B B B B B B B C C C B B B B B B B B B B B B C C C B B B B B B B B B B B B C C C B B B B B B B B B B B B C C C B B B B B B B B B B B B C C C B B B B B B B B B B B B C C C B B B B B B B B B B B B C C C B B B B B B B B B B B B C C C B B B B B B B B B B B B C C C B B B B", "substrate_atoms": 99, "positions_from_the_learned_potential_A": [[0.73, 2.08, 7.38], [1.91, 2.48, 8.23], [2.5, 3.94, 8.51], [2.73, 1.49, 9.2], [1.7, 15.02, 9.72], [0.75, 4.74, 10.25], [3.26, 4.74, 10.95], [-0.81, 15.05, 11.48], [0.19, 1.53, 11.96], [0.05, 4.03, 12.71], [-0.14, 2.51, 13.21], [3.38, 2.24, 13.7], [0.86, 2.24, 14.44], [2.38, 2.51, 14.93], [2.56, 4.03, 15.42], [2.7, 1.53, 16.17], [2.51, 0.0, 16.66], [0.73, 4.75, 17.15], [3.24, 4.75, 17.9], [-0.82, 15.05, 18.39], [0.19, 1.53, 18.88], [0.05, 4.03, 19.62], [-0.14, 2.51, 20.11], [3.43, 2.12, 20.7], [0.92, 2.25, 21.34], [2.4, 2.02, 21.95], [2.85, 3.17, 23.02], [2.5, 0.62, 22.77], [1.61, 14.46, 23.85], [1.03, 4.96, 23.61], [3.59, 5.37, 24.39], [4.11, 14.8, 25.73], [-0.07, 1.34, 25.97], [0.45, 7.1, 7.38], [1.63, 7.49, 8.23], [2.22, 8.96, 8.51], [2.46, 6.5, 9.2], [2.25, 4.99, 9.72], [0.48, 9.76, 10.25], [2.99, 9.75, 10.95], [-0.26, 5.02, 11.48], [-0.09, 6.55, 11.96], [-0.22, 9.05, 12.71], [-0.41, 7.53, 13.21], [3.1, 7.26, 13.7], [0.59, 7.26, 14.44], [2.1, 7.53, 14.93], [2.29, 9.05, 15.42], [2.43, 6.54, 16.17], [2.24, 5.02, 16.66], [0.45, 9.76, 17.15], [2.96, 9.76, 17.9], [-0.27, 5.02, 18.39], [-0.09, 6.54, 18.88], [-0.22, 9.05, 19.62], [-0.41, 7.53, 20.11], [3.04, 7.57, 20.48], [0.55, 7.13, 21.34], [2.13, 7.05, 21.68], [2.26, 8.01, 23.01], [2.76, 5.59, 21.93], [2.59, 4.73, 23.28], [-0.05, 9.24, 23.76], [2.37, 9.8, 24.92], [0.12, 5.33, 24.89], [0.79, 6.79, 25.41], [0.18, 12.11, 7.38], [1.36, 12.51, 8.23], [1.95, 13.98, 8.51], [2.18, 11.52, 9.2], [1.98, 10.01, 9.72], [0.2, 14.78, 10.25], [2.72, 14.77, 10.95], [-0.54, 10.03, 11.48], [-0.36, 11.56, 11.96], [-0.5, 14.07, 12.71], [4.34, 12.54, 13.21], [2.83, 12.27, 13.7], [0.31, 12.27, 14.44], [1.83, 12.54, 14.93], [2.01, 14.07, 15.42], [2.15, 11.56, 16.17], [1.96, 10.03, 16.66], [0.18, 14.78, 17.15], [2.69, 14.78, 17.9], [-0.55, 10.03, 18.39], [-0.36, 11.56, 18.88], [-0.5, 14.07, 19.62], [4.34, 12.54, 20.11], [2.83, 12.3, 20.67], [0.28, 12.24, 21.35], [1.78, 12.07, 21.87], [1.98, 13.08, 23.09], [1.92, 10.55, 22.43], [1.54, 9.37, 23.44], [0.17, 14.39, 24.58], [2.68, 14.52, 25.05], [4.13, 9.87, 25.01], [-0.6, 11.5, 24.97], [2.95, 7.63, 43.02], [4.35, 6.78, 43.02], [4.37, 8.32, 42.5], [2.93, 6.09, 42.5], [2.89, 8.71, 41.71], [0.42, 7.22, 41.69], [4.46, 5.68, 41.72], [3.45, 10.95, 41.93], [2.01, 7.21, 41.67], [-0.49, 11.79, 41.58], [2.37, 10.11, 41.58], [2.87, 5.93, 40.78], [4.45, 8.47, 40.76], [0.23, 11.4, 40.29], [1.68, 10.52, 40.28], [4.4, 6.74, 40.28], [2.93, 7.64, 40.25], [1.74, 12.22, 39.76], [0.15, 9.71, 39.76], [0.64, 4.88, 38.86], [2.7, 11.0, 38.85], [1.67, 9.5, 38.87], [1.12, 7.17, 38.83], [4.33, 10.95, 38.85], [2.27, 8.04, 38.87], [-0.01, 6.3, 38.88], [0.14, 9.71, 37.97], [1.75, 12.21, 37.95], [2.94, 7.64, 37.49], [4.39, 6.73, 37.47], [1.67, 10.49, 37.44], [0.23, 11.41, 37.42], [4.47, 8.45, 36.96], [2.86, 5.95, 36.95], [2.96, 8.64, 36.05], [0.39, 7.23, 36.05], [4.39, 5.75, 36.05], [3.37, 10.99, 36.05], [2.03, 7.21, 36.05], [-0.47, 11.8, 36.05], [2.29, 10.04, 36.05], [2.86, 5.95, 35.15], [4.47, 8.45, 35.13], [0.23, 11.41, 34.67], [1.67, 10.49, 34.65], [4.39, 6.73, 34.62], [2.94, 7.65, 34.61], [1.75, 12.21, 34.15], [0.14, 9.71, 34.13], [0.66, 4.88, 33.23], [2.7, 11.0, 33.23], [1.67, 9.51, 33.23], [1.06, 7.23, 33.23], [4.34, 10.98, 33.23], [2.25, 8.04, 33.23], [-0.01, 6.28, 33.23], [0.14, 9.71, 32.33], [1.75, 12.21, 32.31], [2.94, 7.64, 31.85], [4.39, 6.73, 31.84], [1.67, 10.49, 31.81], [0.23, 11.41, 31.79], [4.47, 8.45, 31.33], [2.86, 5.95, 31.31], [2.92, 8.63, 30.4], [0.38, 7.25, 30.42], [4.39, 5.75, 30.43], [3.41, 10.93, 30.44], [2.01, 7.18, 30.42], [-0.47, 11.8, 30.41], [2.27, 10.05, 30.39], [2.89, 5.94, 29.55], [4.39, 8.47, 29.49], [0.18, 11.41, 29.01], [1.63, 10.47, 29.0], [4.4, 6.79, 29.01], [2.85, 7.59, 28.94], [1.71, 12.22, 28.47], [0.08, 9.7, 28.49], [0.7, 4.97, 27.75], [2.67, 10.94, 27.58], [1.57, 9.34, 27.58], [1.04, 7.04, 26.74], [4.29, 10.96, 27.64], [2.02, 7.86, 27.63], [0.17, 6.4, 27.81], [0.06, 9.77, 26.74], [1.66, 12.04, 26.75], [1.7, 10.41, 26.19], [0.22, 11.46, 26.12], [3.36, 0.1, 43.02], [3.94, 14.31, 43.02], [4.78, 0.79, 42.5], [2.52, 13.62, 42.5], [3.3, 1.18, 41.71], [0.01, 14.74, 41.69], [4.04, 13.21, 41.72], [3.87, 3.42, 41.93], [1.6, 14.74, 41.67], [-0.08, 4.26, 41.58], [2.78, 2.59, 41.58], [2.45, 13.45, 40.78], [4.87, 0.94, 40.76], [0.64, 3.87, 40.29], [2.09, 3.0, 40.28], [3.99, 14.26, 40.28], [3.35, 0.12, 40.25], [2.15, 4.69, 39.76], [0.56, 2.18, 39.76], [0.23, 12.41, 38.86], [3.12, 3.48, 38.85], [2.08, 1.98, 38.87], [0.71, 14.7, 38.83], [4.75, 3.42, 38.85], [2.68, 0.52, 38.87], [-0.42, 13.82, 38.88], [0.55, 2.19, 37.97], [2.16, 4.69, 37.95], [3.36, 0.12, 37.49], [3.98, 14.26, 37.47], [2.09, 2.97, 37.44], [0.64, 3.88, 37.42], [4.88, 0.92, 36.96], [2.45, 13.47, 36.95], [3.37, 1.12, 36.05], [-0.02, 14.76, 36.05], [3.98, 13.27, 36.05], [3.78, 3.47, 36.05], [1.62, 14.74, 36.05], [-0.06, 4.28, 36.05], [2.71, 2.52, 36.05], [2.45, 13.47, 35.15], [4.88, 0.92, 35.13], [0.64, 3.88, 34.67], [2.09, 2.97, 34.65], [3.98, 14.25, 34.62], [3.36, 0.12, 34.61], [2.16, 4.69, 34.15], [0.55, 2.19, 34.13], [0.24, 12.41, 33.23], [3.11, 3.47, 33.23], [2.09, 1.98, 33.23], [0.65, 14.76, 33.23], [4.75, 3.45, 33.23], [2.66, 0.52, 33.23], [-0.43, 13.81, 33.23], [0.55, 2.19, 32.33], [2.16, 4.69, 32.31], [3.36, 0.12, 31.85], [3.98, 14.26, 31.84], [2.09, 2.97, 31.81], [0.64, 3.88, 31.79], [4.88, 0.92, 31.33], [2.45, 13.47, 31.31], [3.38, 1.11, 30.43], [-0.0, 14.75, 30.39], [3.99, 13.27, 30.38], [3.87, 3.39, 30.48], [1.63, 14.7, 30.43], [-0.04, 4.29, 30.44], [2.74, 2.51, 30.44], [2.47, 13.47, 29.5], [4.9, 0.95, 29.5], [0.68, 3.88, 29.1], [2.13, 2.97, 29.07], [4.0, 14.3, 28.91], [3.37, 0.12, 29.01], [2.22, 4.7, 28.63], [0.61, 2.22, 28.54], [0.17, 12.46, 27.53], [3.18, 3.47, 27.69], [2.16, 1.96, 27.6], [0.81, 14.62, 27.43], [4.79, 3.48, 27.7], [2.59, 0.52, 27.76], [-0.47, 13.91, 27.4], [0.59, 2.3, 26.71], [2.16, 4.59, 26.91], [2.1, 3.11, 26.34], [0.64, 4.02, 26.29]], "relaxed_positions_A": [[0.73, 2.08, 7.38], [1.91, 2.48, 8.23], [2.5, 3.94, 8.51], [2.73, 1.49, 9.2], [1.7, 15.02, 9.72], [0.75, 4.74, 10.25], [3.26, 4.74, 10.95], [-0.81, 15.05, 11.48], [0.19, 1.53, 11.96], [0.05, 4.03, 12.71], [-0.14, 2.51, 13.21], [3.38, 2.24, 13.7], [0.86, 2.24, 14.44], [2.38, 2.51, 14.93], [2.56, 4.03, 15.42], [2.7, 1.53, 16.17], [2.51, 0.0, 16.66], [0.73, 4.75, 17.15], [3.24, 4.75, 17.9], [-0.82, 15.05, 18.39], [0.19, 1.53, 18.88], [0.05, 4.03, 19.62], [-0.14, 2.51, 20.11], [3.42, 2.1, 20.67], [0.92, 2.27, 21.33], [2.41, 2.02, 21.94], [2.88, 3.16, 22.99], [2.45, 0.61, 22.73], [1.62, 14.47, 23.85], [1.05, 4.93, 23.6], [3.64, 5.39, 24.33], [4.12, 14.79, 25.75], [-0.0, 1.34, 25.97], [0.45, 7.1, 7.38], [1.63, 7.49, 8.23], [2.22, 8.96, 8.51], [2.46, 6.5, 9.2], [2.25, 4.99, 9.72], [0.48, 9.76, 10.25], [2.99, 9.75, 10.95], [-0.26, 5.02, 11.48], [-0.09, 6.55, 11.96], [-0.22, 9.05, 12.71], [-0.41, 7.53, 13.21], [3.1, 7.26, 13.7], [0.59, 7.26, 14.44], [2.1, 7.53, 14.93], [2.29, 9.05, 15.42], [2.43, 6.54, 16.17], [2.24, 5.02, 16.66], [0.45, 9.76, 17.15], [2.96, 9.76, 17.9], [-0.27, 5.02, 18.39], [-0.09, 6.54, 18.88], [-0.22, 9.05, 19.62], [-0.41, 7.53, 20.11], [3.03, 7.57, 20.47], [0.55, 7.14, 21.34], [2.13, 7.04, 21.68], [2.27, 8.01, 22.99], [2.74, 5.57, 21.9], [2.61, 4.72, 23.28], [-0.03, 9.26, 23.75], [2.39, 9.81, 24.91], [0.15, 5.32, 24.89], [0.8, 6.81, 25.35], [0.18, 12.11, 7.38], [1.36, 12.51, 8.23], [1.95, 13.98, 8.51], [2.18, 11.52, 9.2], [1.98, 10.01, 9.72], [0.2, 14.78, 10.25], [2.72, 14.77, 10.95], [-0.54, 10.03, 11.48], [-0.36, 11.56, 11.96], [-0.5, 14.07, 12.71], [4.34, 12.54, 13.21], [2.83, 12.27, 13.7], [0.31, 12.27, 14.44], [1.83, 12.54, 14.93], [2.01, 14.07, 15.42], [2.15, 11.56, 16.17], [1.96, 10.03, 16.66], [0.18, 14.78, 17.15], [2.69, 14.78, 17.9], [-0.55, 10.03, 18.39], [-0.36, 11.56, 18.88], [-0.5, 14.07, 19.62], [4.34, 12.54, 20.11], [2.83, 12.29, 20.66], [0.29, 12.22, 21.34], [1.79, 12.07, 21.87], [1.99, 13.09, 23.08], [1.95, 10.55, 22.44], [1.56, 9.37, 23.44], [0.21, 14.37, 24.62], [2.73, 14.6, 24.98], [4.16, 9.87, 25.02], [-0.6, 11.51, 24.97], [2.97, 7.64, 43.04], [4.37, 6.79, 43.03], [4.39, 8.32, 42.52], [2.95, 6.1, 42.51], [2.91, 8.72, 41.72], [0.44, 7.22, 41.71], [4.48, 5.69, 41.73], [3.48, 10.96, 41.94], [2.03, 7.22, 41.69], [-0.47, 11.8, 41.59], [2.39, 10.12, 41.6], [2.89, 5.93, 40.79], [4.48, 8.48, 40.78], [0.25, 11.4, 40.31], [1.7, 10.53, 40.3], [4.42, 6.74, 40.29], [2.96, 7.65, 40.26], [1.76, 12.23, 39.78], [0.17, 9.72, 39.77], [0.66, 4.89, 38.87], [2.72, 11.01, 38.87], [1.69, 9.51, 38.88], [1.15, 7.18, 38.85], [4.36, 10.95, 38.86], [2.29, 8.05, 38.88], [0.01, 6.3, 38.89], [0.16, 9.72, 37.98], [1.77, 12.22, 37.96], [2.97, 7.65, 37.5], [4.41, 6.74, 37.49], [1.69, 10.5, 37.45], [0.25, 11.41, 37.44], [4.49, 8.45, 36.98], [2.88, 5.95, 36.96], [2.98, 8.65, 36.06], [0.41, 7.24, 36.06], [4.41, 5.75, 36.06], [3.39, 11.0, 36.06], [2.05, 7.22, 36.06], [-0.45, 11.81, 36.06], [2.31, 10.05, 36.06], [2.88, 5.95, 35.16], [4.49, 8.46, 35.14], [0.25, 11.41, 34.68], [1.7, 10.5, 34.67], [4.41, 6.73, 34.64], [2.97, 7.65, 34.62], [1.77, 12.22, 34.16], [0.16, 9.72, 34.14], [0.68, 4.89, 33.24], [2.72, 11.0, 33.24], [1.7, 9.51, 33.24], [1.08, 7.24, 33.25], [4.36, 10.98, 33.24], [2.27, 8.05, 33.24], [0.01, 6.29, 33.25], [0.16, 9.72, 32.35], [1.77, 12.22, 32.33], [2.97, 7.65, 31.87], [4.41, 6.74, 31.85], [1.69, 10.5, 31.82], [0.25, 11.41, 31.8], [4.49, 8.45, 31.34], [2.88, 5.95, 31.33], [2.94, 8.64, 30.41], [0.4, 7.24, 30.43], [4.41, 5.75, 30.44], [3.42, 10.93, 30.44], [2.04, 7.19, 30.43], [-0.46, 11.8, 30.43], [2.29, 10.06, 30.41], [2.92, 5.96, 29.56], [4.41, 8.46, 29.5], [0.2, 11.42, 29.03], [1.65, 10.47, 29.02], [4.43, 6.79, 29.01], [2.88, 7.59, 28.92], [1.72, 12.22, 28.49], [0.09, 9.7, 28.51], [0.76, 5.02, 27.76], [2.68, 10.92, 27.61], [1.58, 9.32, 27.6], [1.04, 7.06, 26.69], [4.31, 10.95, 27.66], [2.04, 7.84, 27.6], [0.19, 6.45, 27.77], [0.1, 9.79, 26.73], [1.69, 12.11, 26.74], [1.71, 10.43, 26.19], [0.25, 11.49, 26.1], [3.39, 0.11, 43.04], [3.96, 14.31, 43.03], [4.81, 0.8, 42.52], [2.54, 13.62, 42.51], [3.32, 1.19, 41.72], [0.03, 14.75, 41.71], [4.07, 13.21, 41.73], [3.89, 3.43, 41.94], [1.62, 14.74, 41.69], [-0.06, 4.27, 41.59], [2.8, 2.59, 41.6], [2.48, 13.46, 40.79], [4.89, 0.95, 40.78], [0.66, 3.88, 40.31], [2.12, 3.0, 40.3], [4.01, 14.27, 40.29], [3.37, 0.12, 40.26], [2.18, 4.7, 39.78], [0.58, 2.19, 39.77], [0.25, 12.41, 38.87], [3.14, 3.48, 38.87], [2.1, 1.98, 38.88], [0.73, 14.71, 38.85], [4.77, 3.43, 38.86], [2.7, 0.52, 38.88], [-0.4, 13.83, 38.89], [0.57, 2.19, 37.98], [2.18, 4.69, 37.96], [3.38, 0.12, 37.5], [4.0, 14.26, 37.49], [2.11, 2.97, 37.45], [0.66, 3.89, 37.44], [4.9, 0.93, 36.98], [2.47, 13.48, 36.96], [3.4, 1.12, 36.06], [-0.0, 14.77, 36.06], [4.0, 13.28, 36.06], [3.8, 3.47, 36.06], [1.64, 14.75, 36.06], [-0.04, 4.28, 36.06], [2.73, 2.52, 36.06], [2.47, 13.48, 35.16], [4.9, 0.93, 35.14], [0.66, 3.89, 34.68], [2.11, 2.97, 34.67], [4.0, 14.26, 34.64], [3.38, 0.13, 34.62], [2.18, 4.69, 34.16], [0.58, 2.19, 34.14], [0.26, 12.41, 33.24], [3.13, 3.48, 33.24], [2.11, 1.99, 33.24], [0.67, 14.76, 33.25], [4.77, 3.46, 33.24], [2.68, 0.52, 33.24], [-0.4, 13.81, 33.25], [0.57, 2.19, 32.35], [2.18, 4.69, 32.33], [3.38, 0.12, 31.87], [4.0, 14.26, 31.85], [2.11, 2.97, 31.82], [0.66, 3.89, 31.8], [4.9, 0.93, 31.34], [2.47, 13.48, 31.33], [3.4, 1.12, 30.44], [0.01, 14.75, 30.4], [4.0, 13.27, 30.39], [3.87, 3.41, 30.44], [1.65, 14.7, 30.44], [-0.03, 4.3, 30.45], [2.75, 2.52, 30.46], [2.48, 13.48, 29.51], [4.92, 0.94, 29.5], [0.71, 3.89, 29.1], [2.16, 2.97, 29.08], [4.02, 14.3, 28.92], [3.38, 0.13, 29.0], [2.25, 4.71, 28.63], [0.63, 2.23, 28.53], [0.16, 12.46, 27.54], [3.19, 3.47, 27.7], [2.2, 1.97, 27.59], [0.88, 14.58, 27.43], [4.82, 3.5, 27.7], [2.63, 0.51, 27.73], [-0.45, 13.91, 27.42], [0.65, 2.3, 26.71], [2.19, 4.6, 26.91], [2.15, 3.13, 26.32], [0.67, 4.04, 26.31]], "largest_force_eV_per_A": 0.065}, "notes_on_the_results": {"warnings": ["Alone, the slab of SiO₂ has states deep in its gap, as a face that isn't fully reconstructed does. Its bare levels, the dipole and the work may therefore be far from a real surface's, and so may the line-up where the crystals hardly bond.", "Alone, the slab of B₄C has states deep in its gap, as a face that isn't fully reconstructed does. Its bare levels, the dipole and the work may therefore be far from a real surface's, and so may the line-up where the crystals hardly bond.", "The joined cell has next to no gap in r²SCAN, so the offsets depend on how the states there are filled.", "The joined cell has rearranged, moving an atom of O in SiO₂ by 1.6 Å, and another search could end elsewhere.", "Alone, the slab of SiO₂ has rearranged, moving an atom of O by 2.5 Å. Its bare levels are that slab's, and the work is measured against it."]}, "run_times": ["structure search with the learned potential PET-MAD and D3 (279 atoms): 1,352 s on 16 vCPUs (AMD EPYC).", "r²SCAN+rVV10 potentials and edges of a bulk crystal in our DFT code, 2 runs (6 to 15 atoms): 5 to 6 s each on 16 vCPUs (AMD EPYC).", "HSE06 band edges of a bulk crystal in our DFT code, 2 runs (6 to 15 atoms): 6 to 8 s each on 16 vCPUs (AMD EPYC).", "r²SCAN+rVV10 relaxation of a slab in our DFT code, 5 runs (99 to 279 atoms): 364 to 2,890 s each on 16 vCPUs (Intel Xeon).", "r²SCAN+rVV10 single point of a slab in our DFT code, 5 runs (99 to 279 atoms): 52 to 201 s each on 16 vCPUs (Intel Xeon)."]}